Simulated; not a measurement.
{"series": "Selective deposition: HfI₄ [hafnium tetraiodide] on a layer of each inhibitor on amorphous SiO₂ with 4.1 OH per nm²", "what_changes": "the inhibitor", "about": "These values are gathered from the members' own records, and the series may have further members that aren't given here. A pair of members is compared in the methods that have both. The methods disagree on it if two put it in opposite orders, each by more than any stated margin, and it's otherwise too close to tell if one is within that margin. Signs are counted likewise. A percentage is null where the mean size is within the margin. Agreement between methods doesn't show that they're right.", "quantities": [{"quantity": "the whole precursor's adsorption energy on the full layer, in eV", "methods_and_checks": ["Plane-wave PAW DFT on slabs in the DFT code. Learned potentials proposed the structures, r²SCAN+rVV10 converged them, and any other method is a single point on those. Energies have no zero-point terms. Each member has the fastest of its searched reactions, by transition-state theory at 250 °C and 10 Pa, so the sort can change along the series. A product can fall back until its by-product leaves, or until a further step uses it up, which is assumed to take a second. An H atom that splits off an arriving molecule on a metal is assumed not to return. The layer is one packing in a small periodic cell, on an ideal slab, and a missing molecule repeats in every cell. A real layer has a range of gaps, and boundaries and dirt, and can spread aside to make room. A co-reactant can also change it, as by hydrolysing a silane's remaining ligands. So these numbers don't say whether a real film grows. No barrier in a layer has been checked against a measurement. Forty cases on layers were searched again, from another seed and with twice the effort. In r²SCAN+rVV10, 76 bound states moved by 0.06 eV on average (5% of the binding), and three were lower by 0.2 to 0.9 eV. 126 reactions' tops moved by 0.15 eV (13% of their mean distance from the gas's level): 12 were lower by 0.2 to 1.3 eV, and 14 higher by 0.2 to 1.0. So the fastest rate at 250 °C moved over a hundredfold on 17 of 75 faces. Both searches share their potentials and their rules for sites, and can miss the same path. These are calculated steps on ideal slabs, and no forecast of whether or where a film grows, even where the methods agree. A rule that we built on such steps called 22 of 50 published cases of selective deposition rightly (44%), where always saying “no selectivity” gets 25."], "members": [{"member": "AcOH [acetic acid]", "r²SCAN+rVV10": -1.51, "rev-vdW-DF2": -1.22, "optB88-vdW": -1.5, "HSE06-D3(BJ)": -1.72, "ωB97M-V": -1.71}, {"member": "BuPO₃H₂ [butylphosphonic acid]", "r²SCAN+rVV10": -1.67, "rev-vdW-DF2": -1.22, "optB88-vdW": -1.69, "HSE06-D3(BJ)": -2.02, "ωB97M-V": -2.13}, {"member": "Si(nPr)(OMe)₃ [trimethoxy(propyl)silane]", "r²SCAN+rVV10": -0.51, "rev-vdW-DF2": -0.45, "optB88-vdW": -0.67, "HSE06-D3(BJ)": -0.68, "ωB97M-V": -0.61}, {"member": "SiMe₂(NMe₂)₂ [bis(dimethylamino)dimethylsilane]", "r²SCAN+rVV10": -0.65, "rev-vdW-DF2": -0.26, "optB88-vdW": -0.58, "HSE06-D3(BJ)": -0.94, "ωB97M-V": -1.13}, {"member": "SiMe₃(NMe₂) [(dimethylamino)trimethylsilane]", "r²SCAN+rVV10": -0.44, "rev-vdW-DF2": -0.37, "optB88-vdW": -0.63, "HSE06-D3(BJ)": -0.67, "ωB97M-V": -0.56}], "agreement": {"margin": 0.1, "all methods": {"on_each_member's_sign": {"agree": 5, "disagree": 0}, "on_each_pair's_order": {"agree": 6, "disagree": 2, "too_close_to_tell": 2}}, "rev-vdW-DF2 against r²SCAN+rVV10": {"on_each_member's_sign": {"agree": 5, "disagree": 0}, "on_each_pair's_order": {"agree": 6, "disagree": 2, "too_close_to_tell": 2}, "mean_difference": 0.252, "mean_absolute_difference_as_percent_of_the_mean_size": 26.4, "mean_absolute_difference_in_changes_between_members_as_percent_of_their_mean_size": 31.8}, "optB88-vdW against r²SCAN+rVV10": {"on_each_member's_sign": {"agree": 5, "disagree": 0}, "on_each_pair's_order": {"agree": 7, "disagree": 0, "too_close_to_tell": 3}, "mean_difference": -0.058, "mean_absolute_difference_as_percent_of_the_mean_size": 9.4, "mean_absolute_difference_in_changes_between_members_as_percent_of_their_mean_size": 19.9}, "HSE06-D3(BJ) against r²SCAN+rVV10": {"on_each_member's_sign": {"agree": 5, "disagree": 0}, "on_each_pair's_order": {"agree": 9, "disagree": 0, "too_close_to_tell": 1}, "mean_difference": -0.25, "mean_absolute_difference_as_percent_of_the_mean_size": 26.2, "mean_absolute_difference_in_changes_between_members_as_percent_of_their_mean_size": 12.7}, "ωB97M-V against r²SCAN+rVV10": {"on_each_member's_sign": {"agree": 5, "disagree": 0}, "on_each_pair's_order": {"agree": 9, "disagree": 0, "too_close_to_tell": 1}, "mean_difference": -0.272, "mean_absolute_difference_as_percent_of_the_mean_size": 28.5, "mean_absolute_difference_in_changes_between_members_as_percent_of_their_mean_size": 31.8}}}, {"quantity": "the energy of the fastest reaction's top on the full layer, from the reactants, in eV", "methods_and_checks": ["Plane-wave PAW DFT on slabs in the DFT code. Learned potentials proposed the structures, r²SCAN+rVV10 converged them, and any other method is a single point on those. Energies have no zero-point terms. Each member has the fastest of its searched reactions, by transition-state theory at 250 °C and 10 Pa, so the sort can change along the series. A product can fall back until its by-product leaves, or until a further step uses it up, which is assumed to take a second. An H atom that splits off an arriving molecule on a metal is assumed not to return. The layer is one packing in a small periodic cell, on an ideal slab, and a missing molecule repeats in every cell. A real layer has a range of gaps, and boundaries and dirt, and can spread aside to make room. A co-reactant can also change it, as by hydrolysing a silane's remaining ligands. So these numbers don't say whether a real film grows. No barrier in a layer has been checked against a measurement. Forty cases on layers were searched again, from another seed and with twice the effort. In r²SCAN+rVV10, 76 bound states moved by 0.06 eV on average (5% of the binding), and three were lower by 0.2 to 0.9 eV. 126 reactions' tops moved by 0.15 eV (13% of their mean distance from the gas's level): 12 were lower by 0.2 to 1.3 eV, and 14 higher by 0.2 to 1.0. So the fastest rate at 250 °C moved over a hundredfold on 17 of 75 faces. Both searches share their potentials and their rules for sites, and can miss the same path. These are calculated steps on ideal slabs, and no forecast of whether or where a film grows, even where the methods agree. A rule that we built on such steps called 22 of 50 published cases of selective deposition rightly (44%), where always saying “no selectivity” gets 25."], "members": [{"member": "AcOH [acetic acid]", "note": "O–H* + HfI₄ → O–HfI₃* + HI.", "r²SCAN+rVV10": -0.82, "rev-vdW-DF2": -0.41, "optB88-vdW": -0.75, "HSE06-D3(BJ)": -0.88, "ωB97M-V": -1.0}, {"member": "BuPO₃H₂ [butylphosphonic acid]", "note": "[C₄H₉O₃P]H* + HfI₄ → [C₄H₉O₃P]HfI₃* + HI, where the inhibitor's group is in square brackets.", "r²SCAN+rVV10": -1.45, "rev-vdW-DF2": -1.08, "optB88-vdW": -1.55, "HSE06-D3(BJ)": -1.72, "ωB97M-V": -1.77}, {"member": "Si(nPr)(OMe)₃ [trimethoxy(propyl)silane]", "note": "O–H* + HfI₄ → O–HfI₃* + HI.", "r²SCAN+rVV10": 1.33, "rev-vdW-DF2": 1.63, "optB88-vdW": 1.31, "HSE06-D3(BJ)": 1.09, "ωB97M-V": 0.79}, {"member": "SiMe₂(NMe₂)₂ [bis(dimethylamino)dimethylsilane]", "note": "O–H* + HfI₄ → O–HfI₃* + HI.", "r²SCAN+rVV10": -0.05, "rev-vdW-DF2": 0.23, "optB88-vdW": -0.05, "HSE06-D3(BJ)": -0.3, "ωB97M-V": -0.37}, {"member": "SiMe₃(NMe₂) [(dimethylamino)trimethylsilane]", "note": "O–H* + HfI₄ → O–HfI₃* + HI.", "r²SCAN+rVV10": 1.55, "rev-vdW-DF2": 1.82, "optB88-vdW": 1.48, "HSE06-D3(BJ)": 1.22, "ωB97M-V": 1.3}], "agreement": {"margin": 0.1, "all methods": {"on_each_member's_sign": {"agree": 4, "disagree": 1}, "on_each_pair's_order": {"agree": 10, "disagree": 0}}, "rev-vdW-DF2 against r²SCAN+rVV10": {"on_each_member's_sign": {"agree": 4, "disagree": 0, "too_close_to_tell": 1}, "on_each_pair's_order": {"agree": 10, "disagree": 0}, "mean_difference": 0.326, "mean_absolute_difference_as_percent_of_the_mean_size": 31.3, "mean_absolute_difference_in_changes_between_members_as_percent_of_their_mean_size": 4.5}, "optB88-vdW against r²SCAN+rVV10": {"on_each_member's_sign": {"agree": 4, "disagree": 0, "too_close_to_tell": 1}, "on_each_pair's_order": {"agree": 10, "disagree": 0}, "mean_difference": -0.024, "mean_absolute_difference_as_percent_of_the_mean_size": 5.0, "mean_absolute_difference_in_changes_between_members_as_percent_of_their_mean_size": 5.0}, "HSE06-D3(BJ) against r²SCAN+rVV10": {"on_each_member's_sign": {"agree": 4, "disagree": 0, "too_close_to_tell": 1}, "on_each_pair's_order": {"agree": 10, "disagree": 0}, "mean_difference": -0.23, "mean_absolute_difference_as_percent_of_the_mean_size": 22.1, "mean_absolute_difference_in_changes_between_members_as_percent_of_their_mean_size": 7.0}, "ωB97M-V against r²SCAN+rVV10": {"on_each_member's_sign": {"agree": 4, "disagree": 0, "too_close_to_tell": 1}, "on_each_pair's_order": {"agree": 10, "disagree": 0}, "mean_difference": -0.322, "mean_absolute_difference_as_percent_of_the_mean_size": 31.0, "mean_absolute_difference_in_changes_between_members_as_percent_of_their_mean_size": 9.7}}}, {"quantity": "the whole precursor's adsorption energy on the layer with one molecule missing, in eV", "methods_and_checks": ["Plane-wave PAW DFT on slabs in the DFT code. Learned potentials proposed the structures, r²SCAN+rVV10 converged them, and any other method is a single point on those. Energies have no zero-point terms. Each member has the fastest of its searched reactions, by transition-state theory at 250 °C and 10 Pa, so the sort can change along the series. A product can fall back until its by-product leaves, or until a further step uses it up, which is assumed to take a second. An H atom that splits off an arriving molecule on a metal is assumed not to return. The layer is one packing in a small periodic cell, on an ideal slab, and a missing molecule repeats in every cell. A real layer has a range of gaps, and boundaries and dirt, and can spread aside to make room. A co-reactant can also change it, as by hydrolysing a silane's remaining ligands. So these numbers don't say whether a real film grows. No barrier in a layer has been checked against a measurement. Forty cases on layers were searched again, from another seed and with twice the effort. In r²SCAN+rVV10, 76 bound states moved by 0.06 eV on average (5% of the binding), and three were lower by 0.2 to 0.9 eV. 126 reactions' tops moved by 0.15 eV (13% of their mean distance from the gas's level): 12 were lower by 0.2 to 1.3 eV, and 14 higher by 0.2 to 1.0. So the fastest rate at 250 °C moved over a hundredfold on 17 of 75 faces. Both searches share their potentials and their rules for sites, and can miss the same path. These are calculated steps on ideal slabs, and no forecast of whether or where a film grows, even where the methods agree. A rule that we built on such steps called 22 of 50 published cases of selective deposition rightly (44%), where always saying “no selectivity” gets 25."], "members": [{"member": "AcOH [acetic acid]", "r²SCAN+rVV10": -1.39, "rev-vdW-DF2": -1.11, "optB88-vdW": -1.37, "HSE06-D3(BJ)": -1.59, "ωB97M-V": -1.58}, {"member": "BuPO₃H₂ [butylphosphonic acid]", "r²SCAN+rVV10": -2.17, "rev-vdW-DF2": -1.81, "optB88-vdW": -2.3, "HSE06-D3(BJ)": -2.5, "ωB97M-V": -2.63}, {"member": "Si(nPr)(OMe)₃ [trimethoxy(propyl)silane]", "r²SCAN+rVV10": -1.39, "rev-vdW-DF2": -1.1, "optB88-vdW": -1.41, "HSE06-D3(BJ)": -1.55, "ωB97M-V": -1.67}, {"member": "SiMe₂(NMe₂)₂ [bis(dimethylamino)dimethylsilane]", "r²SCAN+rVV10": -0.82, "rev-vdW-DF2": -0.52, "optB88-vdW": -0.8, "HSE06-D3(BJ)": -1.12, "ωB97M-V": -1.21}, {"member": "SiMe₃(NMe₂) [(dimethylamino)trimethylsilane]", "r²SCAN+rVV10": -0.7, "rev-vdW-DF2": -0.48, "optB88-vdW": -0.8, "HSE06-D3(BJ)": -1.02, "ωB97M-V": -0.97}], "agreement": {"margin": 0.1, "all methods": {"on_each_member's_sign": {"agree": 5, "disagree": 0}, "on_each_pair's_order": {"agree": 8, "disagree": 0, "too_close_to_tell": 2}}, "rev-vdW-DF2 against r²SCAN+rVV10": {"on_each_member's_sign": {"agree": 5, "disagree": 0}, "on_each_pair's_order": {"agree": 8, "disagree": 0, "too_close_to_tell": 2}, "mean_difference": 0.29, "mean_absolute_difference_as_percent_of_the_mean_size": 22.4, "mean_absolute_difference_in_changes_between_members_as_percent_of_their_mean_size": 8.5}, "optB88-vdW against r²SCAN+rVV10": {"on_each_member's_sign": {"agree": 5, "disagree": 0}, "on_each_pair's_order": {"agree": 8, "disagree": 0, "too_close_to_tell": 2}, "mean_difference": -0.042, "mean_absolute_difference_as_percent_of_the_mean_size": 4.5, "mean_absolute_difference_in_changes_between_members_as_percent_of_their_mean_size": 12.0}, "HSE06-D3(BJ) against r²SCAN+rVV10": {"on_each_member's_sign": {"agree": 5, "disagree": 0}, "on_each_pair's_order": {"agree": 8, "disagree": 0, "too_close_to_tell": 2}, "mean_difference": -0.262, "mean_absolute_difference_as_percent_of_the_mean_size": 20.2, "mean_absolute_difference_in_changes_between_members_as_percent_of_their_mean_size": 13.1}, "ωB97M-V against r²SCAN+rVV10": {"on_each_member's_sign": {"agree": 5, "disagree": 0}, "on_each_pair's_order": {"agree": 9, "disagree": 0, "too_close_to_tell": 1}, "mean_difference": -0.318, "mean_absolute_difference_as_percent_of_the_mean_size": 24.6, "mean_absolute_difference_in_changes_between_members_as_percent_of_their_mean_size": 18.8}}}, {"quantity": "the energy of the fastest reaction's top on the layer with one molecule missing, from the reactants, in eV", "methods_and_checks": ["Plane-wave PAW DFT on slabs in the DFT code. Learned potentials proposed the structures, r²SCAN+rVV10 converged them, and any other method is a single point on those. Energies have no zero-point terms. Each member has the fastest of its searched reactions, by transition-state theory at 250 °C and 10 Pa, so the sort can change along the series. A product can fall back until its by-product leaves, or until a further step uses it up, which is assumed to take a second. An H atom that splits off an arriving molecule on a metal is assumed not to return. The layer is one packing in a small periodic cell, on an ideal slab, and a missing molecule repeats in every cell. A real layer has a range of gaps, and boundaries and dirt, and can spread aside to make room. A co-reactant can also change it, as by hydrolysing a silane's remaining ligands. So these numbers don't say whether a real film grows. No barrier in a layer has been checked against a measurement. Forty cases on layers were searched again, from another seed and with twice the effort. In r²SCAN+rVV10, 76 bound states moved by 0.06 eV on average (5% of the binding), and three were lower by 0.2 to 0.9 eV. 126 reactions' tops moved by 0.15 eV (13% of their mean distance from the gas's level): 12 were lower by 0.2 to 1.3 eV, and 14 higher by 0.2 to 1.0. So the fastest rate at 250 °C moved over a hundredfold on 17 of 75 faces. Both searches share their potentials and their rules for sites, and can miss the same path. These are calculated steps on ideal slabs, and no forecast of whether or where a film grows, even where the methods agree. A rule that we built on such steps called 22 of 50 published cases of selective deposition rightly (44%), where always saying “no selectivity” gets 25."], "members": [{"member": "AcOH [acetic acid]", "note": "O–H* + HfI₄ → O–HfI₃* + HI.", "r²SCAN+rVV10": -0.79, "rev-vdW-DF2": -0.62, "optB88-vdW": -0.9, "HSE06-D3(BJ)": -1.0, "ωB97M-V": -0.83}, {"member": "BuPO₃H₂ [butylphosphonic acid]", "note": "[C₄H₉O₃P]H* + HfI₄ → [C₄H₉O₃P]HfI₃* + HI, where the inhibitor's group is in square brackets. Its top is a constrained structure, and no saddle. Its products apart lie higher still.", "r²SCAN+rVV10": -1.69, "rev-vdW-DF2": -1.37, "optB88-vdW": -1.85, "HSE06-D3(BJ)": -1.93, "ωB97M-V": -2.02}, {"member": "Si(nPr)(OMe)₃ [trimethoxy(propyl)silane]", "note": "O–H* + HfI₄ → O–HfI₃* + HI.", "r²SCAN+rVV10": -0.7, "rev-vdW-DF2": -0.45, "optB88-vdW": -0.82, "HSE06-D3(BJ)": -1.08, "ωB97M-V": -0.92}, {"member": "SiMe₂(NMe₂)₂ [bis(dimethylamino)dimethylsilane]", "note": "O–H* + HfI₄ → O–HfI₃* + HI.", "r²SCAN+rVV10": -0.21, "rev-vdW-DF2": -0.02, "optB88-vdW": -0.36, "HSE06-D3(BJ)": -0.47, "ωB97M-V": -0.47}, {"member": "SiMe₃(NMe₂) [(dimethylamino)trimethylsilane]", "note": "O–H* + HfI₄ → O–HfI₃* + HI.", "r²SCAN+rVV10": -0.01, "rev-vdW-DF2": 0.15, "optB88-vdW": -0.18, "HSE06-D3(BJ)": -0.28, "ωB97M-V": -0.18}], "agreement": {"margin": 0.1, "all methods": {"on_each_member's_sign": {"agree": 3, "disagree": 1, "too_close_to_tell": 1}, "on_each_pair's_order": {"agree": 9, "disagree": 0, "too_close_to_tell": 1}}, "rev-vdW-DF2 against r²SCAN+rVV10": {"on_each_member's_sign": {"agree": 3, "disagree": 0, "too_close_to_tell": 2}, "on_each_pair's_order": {"agree": 9, "disagree": 0, "too_close_to_tell": 1}, "mean_difference": 0.218, "mean_absolute_difference_as_percent_of_the_mean_size": 32.1, "mean_absolute_difference_in_changes_between_members_as_percent_of_their_mean_size": 10.2}, "optB88-vdW against r²SCAN+rVV10": {"on_each_member's_sign": {"agree": 4, "disagree": 0, "too_close_to_tell": 1}, "on_each_pair's_order": {"agree": 9, "disagree": 0, "too_close_to_tell": 1}, "mean_difference": -0.142, "mean_absolute_difference_as_percent_of_the_mean_size": 20.9, "mean_absolute_difference_in_changes_between_members_as_percent_of_their_mean_size": 4.1}, "HSE06-D3(BJ) against r²SCAN+rVV10": {"on_each_member's_sign": {"agree": 4, "disagree": 0, "too_close_to_tell": 1}, "on_each_pair's_order": {"agree": 9, "disagree": 0, "too_close_to_tell": 1}, "mean_difference": -0.272, "mean_absolute_difference_as_percent_of_the_mean_size": 40.0, "mean_absolute_difference_in_changes_between_members_as_percent_of_their_mean_size": 9.4}, "ωB97M-V against r²SCAN+rVV10": {"on_each_member's_sign": {"agree": 4, "disagree": 0, "too_close_to_tell": 1}, "on_each_pair's_order": {"agree": 9, "disagree": 0, "too_close_to_tell": 1}, "mean_difference": -0.204, "mean_absolute_difference_as_percent_of_the_mean_size": 30.0, "mean_absolute_difference_in_changes_between_members_as_percent_of_their_mean_size": 17.0}}}]}